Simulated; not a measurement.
{"series": "Mg clusters on hydroxylated monoclinic HfO₂(-111), with 2.3 terminal OH and 2.3 bridging OH per nm²", "what_changes": "the number of atoms", "about": "These values are gathered from the members' own records, and the series may have further members that aren't given here. A pair of members is compared in the methods that have both. The methods disagree on it if two put it in opposite orders, each by more than any stated margin, and it's otherwise too close to tell if one is within that margin. Signs are counted likewise. A percentage is null where the mean size is within the margin. Agreement between methods doesn't show that they're right.", "quantities": [{"quantity": "binding of the last atom, against a lone adatom, in eV", "methods_and_checks": ["Slab DFT in our DFT code, on the lowest flat and heaped clusters that a search with learned potentials and DFT found. Each semilocal method relaxed those, and any hybrid's or VASP's values are single points. A positive binding is a gain. One that breaks or much stretches a bond of the slab counts as reacted, and is used only where no other was found, or where most clusters react. A cluster is heaped if an atom sits on top of others, or stands over 1.2 Å above one and clearly further from the slab, so an upright one counts. Any other is called flat, and can be tilted, puckered or even three-dimensional. Either may be a saddle. This method missed our own marks against measurements. In r²SCAN+rVV10, dimers' binding on metals had a median error of 47% (0.09 eV; always guessing the measured median gives 34%), too strong in 6 of 14, with the right sign in 10 of 11 changes over 0.1 eV. Lone atoms' binding, nearly all on metals, had a median error of 26% (0.53 eV; always guessing the measured median gives 15%), too strong in 21 of 26, with the right sign in 48 of 62 changes over 0.1 eV. Whether the flat cluster of six is the lower gave the observed wetting in 50 of 59 pairs, and wrongly said 'wets' in 9 and 'does not wet' in 0, while guessing that metals alone are wetted gets 50. No nitride, silica or passivated face was among these. The search can miss a form's lowest cluster, and the slab, its mesh or a sheet's cell can be too small. A search of twice the effort from another seed, on 25 random pairs whose surface mostly stays intact, ended over 0.1 eV lower for 8 of 129 structures and as much higher for 1 (by at most 1.2 eV, or 11% of that one's binding against free atoms). It found 6 forms that the first hadn't, and missed 3. With a denser mesh (and a metal one layer thicker) or a wider sheet, the binding per atom of 12 clusters of four against free atoms moved by at most 0.09 eV (2%). Heaped less flat moved by at most 0.11 eV (10% of its mean size), but for one case whose new search missed the lowest heap, by 2.0 eV."], "members": [{"member": "2 atoms", "note": "Its own record lists doubts.", "r²SCAN+rVV10": 0.69, "PBEsol": 0.44, "rev-vdW-DF2": 0.34, "HSE06+D3(BJ)": 0.64}, {"member": "3 atoms", "note": "Its own record lists doubts.", "r²SCAN+rVV10": 0.25, "PBEsol": 0.47, "rev-vdW-DF2": 0.28}, {"member": "4 atoms", "note": "Its own record lists doubts.", "r²SCAN+rVV10": 0.6, "PBEsol": 0.71, "rev-vdW-DF2": 0.55}, {"member": "5 atoms", "note": "Its own record lists doubts.", "r²SCAN+rVV10": 0.2, "PBEsol": 0.21, "rev-vdW-DF2": 0.12}, {"member": "6 atoms", "note": "Its flat form's atoms differ in height by 0.9 Å, so that form isn't a level layer. Its own record lists doubts.", "r²SCAN+rVV10": 0.49, "PBEsol": 0.54, "rev-vdW-DF2": 0.3}], "agreement": {"margin": 0.05, "all methods": {"on_each_member's_sign": {"agree": 5, "disagree": 0}, "on_each_pair's_order": {"agree": 5, "disagree": 2, "too_close_to_tell": 3}}, "PBEsol against r²SCAN+rVV10": {"on_each_member's_sign": {"agree": 5, "disagree": 0}, "on_each_pair's_order": {"agree": 6, "disagree": 2, "too_close_to_tell": 2}, "mean_difference": 0.028, "mean_absolute_difference_as_percent_of_the_mean_size": 28.7, "mean_absolute_difference_in_changes_between_members_as_percent_of_their_mean_size": 78.2}, "rev-vdW-DF2 against r²SCAN+rVV10": {"on_each_member's_sign": {"agree": 5, "disagree": 0}, "on_each_pair's_order": {"agree": 6, "disagree": 1, "too_close_to_tell": 3}, "mean_difference": -0.128, "mean_absolute_difference_as_percent_of_the_mean_size": 31.4, "mean_absolute_difference_in_changes_between_members_as_percent_of_their_mean_size": 67.7}}}, {"quantity": "energy per atom over the bulk metal, in eV", "methods_and_checks": ["Slab DFT in our DFT code, on the lowest flat and heaped clusters that a search with learned potentials and DFT found. Each semilocal method relaxed those, and any hybrid's or VASP's values are single points. A positive binding is a gain. One that breaks or much stretches a bond of the slab counts as reacted, and is used only where no other was found, or where most clusters react. A cluster is heaped if an atom sits on top of others, or stands over 1.2 Å above one and clearly further from the slab, so an upright one counts. Any other is called flat, and can be tilted, puckered or even three-dimensional. Either may be a saddle. This method missed our own marks against measurements. In r²SCAN+rVV10, dimers' binding on metals had a median error of 47% (0.09 eV; always guessing the measured median gives 34%), too strong in 6 of 14, with the right sign in 10 of 11 changes over 0.1 eV. Lone atoms' binding, nearly all on metals, had a median error of 26% (0.53 eV; always guessing the measured median gives 15%), too strong in 21 of 26, with the right sign in 48 of 62 changes over 0.1 eV. Whether the flat cluster of six is the lower gave the observed wetting in 50 of 59 pairs, and wrongly said 'wets' in 9 and 'does not wet' in 0, while guessing that metals alone are wetted gets 50. No nitride, silica or passivated face was among these. The search can miss a form's lowest cluster, and the slab, its mesh or a sheet's cell can be too small. A search of twice the effort from another seed, on 25 random pairs whose surface mostly stays intact, ended over 0.1 eV lower for 8 of 129 structures and as much higher for 1 (by at most 1.2 eV, or 11% of that one's binding against free atoms). It found 6 forms that the first hadn't, and missed 3. With a denser mesh (and a metal one layer thicker) or a wider sheet, the binding per atom of 12 clusters of four against free atoms moved by at most 0.09 eV (2%). Heaped less flat moved by at most 0.11 eV (10% of its mean size), but for one case whose new search missed the lowest heap, by 2.0 eV."], "members": [{"member": "2 atoms", "note": "Its own record lists doubts.", "r²SCAN+rVV10": 0.62, "PBEsol": 0.84, "rev-vdW-DF2": 0.63}, {"member": "3 atoms", "note": "Its own record lists doubts.", "r²SCAN+rVV10": 0.65, "PBEsol": 0.76, "rev-vdW-DF2": 0.59}, {"member": "4 atoms", "note": "Its own record lists doubts.", "r²SCAN+rVV10": 0.58, "PBEsol": 0.66, "rev-vdW-DF2": 0.51}, {"member": "5 atoms", "note": "Its own record lists doubts.", "r²SCAN+rVV10": 0.62, "PBEsol": 0.7, "rev-vdW-DF2": 0.54}, {"member": "6 atoms", "note": "Its flat form's atoms differ in height by 0.9 Å, so that form isn't a level layer. Its own record lists doubts.", "r²SCAN+rVV10": 0.59, "PBEsol": 0.67, "rev-vdW-DF2": 0.53}], "agreement": {"margin": 0.04, "all methods": {"on_each_member's_sign": {"agree": 5, "disagree": 0}, "on_each_pair's_order": {"agree": 2, "disagree": 0, "too_close_to_tell": 8}}, "PBEsol against r²SCAN+rVV10": {"on_each_member's_sign": {"agree": 5, "disagree": 0}, "on_each_pair's_order": {"agree": 2, "disagree": 0, "too_close_to_tell": 8}, "mean_difference": 0.114, "mean_absolute_difference_as_percent_of_the_mean_size": 18.6, "mean_absolute_difference_in_changes_between_members_as_percent_of_their_mean_size": null}, "rev-vdW-DF2 against r²SCAN+rVV10": {"on_each_member's_sign": {"agree": 5, "disagree": 0}, "on_each_pair's_order": {"agree": 2, "disagree": 0, "too_close_to_tell": 8}, "mean_difference": -0.052, "mean_absolute_difference_as_percent_of_the_mean_size": 9.2, "mean_absolute_difference_in_changes_between_members_as_percent_of_their_mean_size": null}}}, {"quantity": "heaped less flat, for the whole cluster (positive if flat is lower), in eV", "methods_and_checks": ["Slab DFT in our DFT code, on the lowest flat and heaped clusters that a search with learned potentials and DFT found. Each semilocal method relaxed those, and any hybrid's or VASP's values are single points. A positive binding is a gain. One that breaks or much stretches a bond of the slab counts as reacted, and is used only where no other was found, or where most clusters react. A cluster is heaped if an atom sits on top of others, or stands over 1.2 Å above one and clearly further from the slab, so an upright one counts. Any other is called flat, and can be tilted, puckered or even three-dimensional. Either may be a saddle. This method missed our own marks against measurements. In r²SCAN+rVV10, dimers' binding on metals had a median error of 47% (0.09 eV; always guessing the measured median gives 34%), too strong in 6 of 14, with the right sign in 10 of 11 changes over 0.1 eV. Lone atoms' binding, nearly all on metals, had a median error of 26% (0.53 eV; always guessing the measured median gives 15%), too strong in 21 of 26, with the right sign in 48 of 62 changes over 0.1 eV. Whether the flat cluster of six is the lower gave the observed wetting in 50 of 59 pairs, and wrongly said 'wets' in 9 and 'does not wet' in 0, while guessing that metals alone are wetted gets 50. No nitride, silica or passivated face was among these. The search can miss a form's lowest cluster, and the slab, its mesh or a sheet's cell can be too small. A search of twice the effort from another seed, on 25 random pairs whose surface mostly stays intact, ended over 0.1 eV lower for 8 of 129 structures and as much higher for 1 (by at most 1.2 eV, or 11% of that one's binding against free atoms). It found 6 forms that the first hadn't, and missed 3. With a denser mesh (and a metal one layer thicker) or a wider sheet, the binding per atom of 12 clusters of four against free atoms moved by at most 0.09 eV (2%). Heaped less flat moved by at most 0.11 eV (10% of its mean size), but for one case whose new search missed the lowest heap, by 2.0 eV."], "members": [{"member": "3 atoms", "note": "Its own record lists doubts.", "r²SCAN+rVV10": 0.89, "PBEsol": 0.65, "rev-vdW-DF2": 0.58}, {"member": "4 atoms", "note": "Its own record lists doubts.", "r²SCAN+rVV10": 0.35, "PBEsol": 0.31, "rev-vdW-DF2": 0.23, "HSE06+D3(BJ)": 0.32}, {"member": "5 atoms", "note": "Its own record lists doubts.", "r²SCAN+rVV10": -0.03, "PBEsol": 0.0, "rev-vdW-DF2": 0.14}, {"member": "6 atoms", "note": "Its flat form's atoms differ in height by 0.9 Å, so that form isn't a level layer. Its own record lists doubts.", "r²SCAN+rVV10": -0.25, "PBEsol": -0.37, "rev-vdW-DF2": -0.27, "HSE06+D3(BJ)": -0.27}], "agreement": {"margin": 0.05, "all methods": {"on_each_member's_sign": {"agree": 3, "disagree": 0, "too_close_to_tell": 1}, "on_each_pair's_order": {"agree": 6, "disagree": 0}}, "PBEsol against r²SCAN+rVV10": {"on_each_member's_sign": {"agree": 3, "disagree": 0, "too_close_to_tell": 1}, "on_each_pair's_order": {"agree": 6, "disagree": 0}, "mean_difference": -0.0925, "mean_absolute_difference_as_percent_of_the_mean_size": 28.3, "mean_absolute_difference_in_changes_between_members_as_percent_of_their_mean_size": 23.4}, "rev-vdW-DF2 against r²SCAN+rVV10": {"on_each_member's_sign": {"agree": 3, "disagree": 0, "too_close_to_tell": 1}, "on_each_pair's_order": {"agree": 6, "disagree": 0}, "mean_difference": -0.07, "mean_absolute_difference_as_percent_of_the_mean_size": 40.8, "mean_absolute_difference_in_changes_between_members_as_percent_of_their_mean_size": 40.5}, "HSE06+D3(BJ) against r²SCAN+rVV10": {"on_each_member's_sign": {"agree": 2, "disagree": 0}, "on_each_pair's_order": {"agree": 1, "disagree": 0}, "mean_difference": -0.025, "mean_absolute_difference_as_percent_of_the_mean_size": 8.3, "mean_absolute_difference_in_changes_between_members_as_percent_of_their_mean_size": 1.7}}}]}